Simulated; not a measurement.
{"formula": "LaAu3In7", "space_group": "R-3c", "property": "orbital make-up of the electronic states", "method": {"name": "r²SCAN, with Löwdin's projections of the states", "program": "our DFT code", "known_error": "In our tests on 61 crystals, our DFT code and VASP agreed within 0.05 eV on a centre and 1 point on a share nine times in ten, but another choice of orbitals often changes a share by 10 to 60% of itself, and typically moves a centre by 0.1 eV, or by 0.3 for an early metal's d and 0.7 for a metal's p."}, "notes": ["Our DFT code projects the states on free atoms' orbitals, made orthogonal by Löwdin's method, and our own script averages over energy, so counts and shares are approximate.", "A shell's centre is the mean energy of the middle 80% of its filled states, over all its element's atoms, and its marks are the means around their 10% and 90% points. Its count includes its share of the bonds, so a formally empty shell has one too.", "Energies are from the Fermi level, and states are counted down to −12 eV, or −17 for La 5d, In 5s and In 5p. A shell may have gaps between its marks, so its centre is a mean and needn't be a level. Weight in a distant band can pull a mark far out, and the centre too.", "Densities of states are of both spins, and are converged to about 5%, except beside narrow peaks and in dips. Those at the Fermi level are averaged over about 0.1 eV, so beside a steep edge they take in its tail.", "The rest of the states lies in shells that aren't named, such as most elements' outer s, or in no orbital, as between the atoms. Most metals' empty p shells aren't projected on, so their neighbours' counts and shares take in part of that weight.", "The d shell of La is wide enough to take in part of the neighbours' states, so its weight in the filled states and at the Fermi level can be too high.", "The f shell of La is empty in the free atom, so its count is mixed in from other states, and its weight in the filled states and at the Fermi level depends much on the projection.", "These states are calculated without spin–orbit coupling, which would split Au 5d and In 5p."], "structure": {"cell": {"a": 8.868, "c": 22.636}, "sites": [["La", "6b", 0, 0, 0], ["Au", "18e", 0.3181, 0, 0.25], ["In", "6a", 0, 0, 0.25], ["In", "36f", 0.0133, 0.2132, 0.1349]], "relaxed_in": "r²SCAN", "starting_structure": "a guess, made by putting other elements into a known structure and scaling its cell"}, "values": {"filled_shells": {"La 5d": {"electrons_per_atom": 2.2, "centre_eV": -2.2, "lower_mark_eV": -6.4, "upper_mark_eV": -0.3}, "La 4f": {"electrons_per_atom": 0.2, "centre_eV": -1.6, "lower_mark_eV": -5.0, "upper_mark_eV": -0.2}, "Au 5d": {"electrons_per_atom": 9.5, "centre_eV": -5.19, "lower_mark_eV": -6.1, "upper_mark_eV": -4.1}, "In 5s": {"electrons_per_atom": 1.2, "centre_eV": -5.52, "lower_mark_eV": -8.9, "upper_mark_eV": -1.4}, "In 5p": {"electrons_per_atom": 2.1, "centre_eV": -3.44, "lower_mark_eV": -7.7, "upper_mark_eV": -0.6}}, "states_at_the_fermi_level_per_eV_per_atom": 0.24, "mean_states_per_eV_per_atom_in_ranges_from_the_fermi_level": {"−1.5 to 0 eV": 0.44, "−0.3 to 0 eV": 0.32, "0 to 0.3 eV": 0.19, "0 to 1.5 eV": 0.42}, "shares_at_the_fermi_level_percent": {"In 5p": 53, "La 5d": 16, "In 5s": 14, "Au 5d": 5, "La 4f": 3, "the rest": 8}, "states_at_the_fermi_level_per_eV_per_atom_of_its_element": {"La 5d": 0.43, "La 4f": 0.081, "Au 5d": 0.048, "In 5s": 0.055, "In 5p": 0.2}}, "ground_state": {"method": "r²SCAN", "program": "our DFT code", "energy_above_hull_meV_per_atom": 12, "magnetic_order": "none"}, "notes_on_the_results": {"notes": ["Within 1.5 eV of the Fermi level the density of states, per eV and atom and averaged over about 0.1 eV, is highest (1.14) at the upper end of that range. Within 1.5 eV of the Fermi level it is lowest (0.16) at +0.30 eV."]}, "run_times": {"this_property": ["Our DFT code, r²SCAN single point with density of states (22 atoms, 5×5×5 k-mesh, 9×9×9 k-mesh for the density of states): 2.0 min on 16 vCPUs (Intel Xeon)."]}}